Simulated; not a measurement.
{"material": "amorphous Al₅₁Si₄₉ oxynitride with 28% N", "family": "silicate, aluminate and oxynitride glasses", "design": {"Al": 51, "Mg": 0, "Sr": 0, "La": 0, "Y": 0, "Sc": 0, "Ta": 0, "Ti": 0, "nitrogen": 28}, "nominal_atomic_percent": {"Al": 20.15, "Si": 19.36, "O": 43.55, "N": 16.94}, "method": "One small cell of this glass, which a learned potential quenched from the melt. r²SCAN in the DFT code relaxed the atoms without spin, in a cell whose volume the potential had set, and HSE06 was run on the result. A gap lies between a cell's highest filled and lowest empty levels at Γ, so tail and defect states count. The formation energy is from the elements' crystals and O₂ and N₂ molecules, with no correction. The quench is many orders of magnitude faster than any real melt's, and the glass has no hydrogen or pores, so a deposited film may be denser or lighter. This composition may crystallise, unmix or lose nitrogen when it is really melted.", "check_against_measurements": "None of these values has been checked against measurements.", "atoms_in_the_cell": {"Al": 16, "N": 14, "O": 35, "Si": 16}, "shows_crystalline_order": false, "formation_energy_ev_per_atom": -2.389, "r2scan_gap_ev": 3.689, "hse06_gap_ev": 4.61, "relaxation": {"converged": true, "steps": 6, "energy_change_ev": -0.07, "largest_force_left_ev_per_angstrom": 0.064}, "structure_from_the_learned_potential": {"cubic_cell_side_angstrom": 9.939, "positions_angstrom": {"Al": [[4.483, 5.419, 8.893], [2.612, 0.593, 7.099], [4.247, 5.299, 3.103], [8.765, 3.208, 8.664], [3.657, 2.374, 2.06], [9.114, 4.179, 2.277], [0.158, 1.767, 4.317], [3.15, 5.818, 5.792], [9.923, 8.989, 3.532], [3.909, 2.839, 5.205], [3.012, 0.109, 4.238], [9.739, 6.638, 1.927], [7.128, 1.6, 6.119], [9.403, 7.832, 8.91], [7.561, 6.062, 7.219], [7.717, 8.546, 1.595]], "N": [[2.877, 6.063, 2.105], [6.732, 1.735, 1.988], [3.575, 8.625, 3.182], [6.569, 9.256, 0.216], [3.863, 0.1, 5.886], [8.303, 1.339, 4.753], [3.801, 4.586, 4.708], [2.616, 5.276, 9.467], [9.784, 7.976, 5.084], [7.569, 4.456, 1.16], [5.98, 6.435, 9.526], [9.457, 2.382, 2.616], [8.571, 7.09, 0.564], [0.77, 7.088, 7.803]], "O": [[0.708, 3.176, 5.094], [2.652, 0.51, 8.804], [4.36, 1.014, 1.209], [7.745, 7.694, 8.054], [5.021, 3.716, 8.662], [3.614, 6.213, 7.488], [8.371, 7.73, 3.123], [7.274, 3.559, 3.489], [4.9, 3.822, 2.13], [1.349, 0.898, 1.131], [9.0, 9.857, 2.018], [5.599, 8.168, 5.089], [6.158, 9.167, 2.634], [0.957, 7.88, 2.444], [7.399, 2.763, 7.546], [6.542, 0.129, 6.647], [2.643, 2.404, 6.553], [1.235, 9.574, 6.627], [0.436, 5.068, 1.228], [1.769, 4.906, 6.751], [5.163, 8.394, 7.799], [6.113, 5.145, 6.951], [1.183, 0.355, 3.974], [9.393, 5.578, 3.388], [2.588, 8.461, 0.611], [2.325, 7.308, 5.523], [8.106, 5.987, 5.612], [9.036, 2.072, 0.026], [5.459, 6.577, 3.041], [5.529, 2.664, 6.043], [0.265, 3.059, 7.74], [0.243, 9.261, 9.481], [2.394, 3.408, 1.559], [8.262, 5.049, 8.636], [3.547, 1.81, 3.76]], "Si": [[1.753, 9.725, 9.902], [2.019, 5.965, 8.076], [2.608, 7.742, 2.09], [5.174, 8.089, 3.513], [8.843, 6.752, 4.457], [5.942, 3.613, 7.36], [5.24, 9.189, 6.342], [6.485, 3.475, 2.003], [7.501, 5.763, 0.087], [7.845, 1.984, 3.29], [2.112, 4.91, 1.093], [9.706, 1.288, 1.264], [1.047, 8.002, 6.275], [5.819, 0.379, 1.36], [6.267, 8.078, 8.941], [1.272, 3.355, 6.565]]}}, "structure_relaxed_by_dft": {"cubic_cell_side_angstrom": 9.939, "positions_angstrom": {"Al": [[4.472, 5.419, 8.879], [2.618, 0.594, 7.11], [4.249, 5.303, 3.114], [8.762, 3.195, 8.669], [3.657, 2.363, 2.058], [9.076, 4.182, 2.322], [0.159, 1.783, 4.315], [3.15, 5.81, 5.79], [9.922, 8.998, 3.526], [3.903, 2.824, 5.211], [3.01, 0.107, 4.248], [9.74, 6.648, 1.929], [7.137, 1.59, 6.128], [9.407, 7.838, 8.898], [7.559, 6.054, 7.21], [7.718, 8.542, 1.585]], "N": [[2.876, 6.065, 2.123], [6.714, 1.734, 2.01], [3.57, 8.63, 3.192], [6.577, 9.254, 0.206], [3.873, 0.127, 5.891], [8.308, 1.343, 4.751], [3.816, 4.574, 4.714], [2.605, 5.268, 9.479], [9.788, 7.993, 5.079], [7.554, 4.464, 1.155], [5.975, 6.431, 9.517], [9.472, 2.376, 2.602], [8.569, 7.092, 0.556], [0.775, 7.094, 7.795]], "O": [[0.677, 3.186, 5.112], [2.665, 0.494, 8.809], [4.366, 1.014, 1.2], [7.744, 7.697, 8.037], [5.0, 3.71, 8.637], [3.603, 6.216, 7.491], [8.378, 7.741, 3.118], [7.341, 3.576, 3.457], [4.907, 3.821, 2.134], [1.347, 0.888, 1.122], [8.99, 9.859, 2.001], [5.59, 8.185, 5.092], [6.152, 9.161, 2.627], [0.96, 7.892, 2.435], [7.395, 2.756, 7.553], [6.561, 0.118, 6.663], [2.624, 2.398, 6.551], [1.245, 9.572, 6.639], [0.433, 5.069, 1.247], [1.771, 4.902, 6.751], [5.151, 8.382, 7.793], [6.116, 5.145, 6.931], [1.176, 0.363, 3.977], [9.382, 5.599, 3.389], [2.6, 8.453, 0.604], [2.333, 7.306, 5.529], [8.118, 5.973, 5.607], [9.011, 2.038, 0.012], [5.457, 6.589, 3.049], [5.535, 2.649, 6.045], [0.268, 3.049, 7.759], [0.254, 9.259, 9.469], [2.396, 3.415, 1.587], [8.257, 5.039, 8.635], [3.55, 1.803, 3.757]], "Si": [[1.761, 9.714, 9.898], [2.015, 5.967, 8.086], [2.618, 7.746, 2.088], [5.163, 8.097, 3.523], [8.84, 6.773, 4.469], [5.942, 3.615, 7.343], [5.239, 9.204, 6.35], [6.488, 3.48, 2.008], [7.494, 5.761, 0.076], [7.861, 1.973, 3.281], [2.108, 4.917, 1.109], [9.711, 1.29, 1.25], [1.06, 8.007, 6.274], [5.822, 0.371, 1.349], [6.263, 8.078, 8.931], [1.267, 3.36, 6.578]]}}, "run_times": ["a learned potential's quench at 7 K/ps in LAMMPS, 4 melts to a run, 4 runs (400 to 402 atoms): 5,157 to 5,577 s each on 4 vCPUs (AMD EPYC).", "a learned potential's quench of 6 small cells in LAMMPS (81 atoms): 384 s on 4 vCPUs (AMD EPYC).", "r²SCAN relaxation, 6 runs (81 atoms): 18 to 48 s each on 16 vCPUs (AMD EPYC).", "r²SCAN single point, 6 runs (81 atoms): 6 to 10 s each on 16 vCPUs (AMD EPYC).", "HSE06 single point, 6 runs (81 atoms): 12 to 24 s each on 16 vCPUs (AMD EPYC, Intel Xeon)."]}